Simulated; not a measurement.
{"formula": "V2CSe2", "space_group": "P-3m1", "property": "plasma frequency and Fermi velocity", "method": {"name": "r²SCAN+rVV10", "program": "The DFT code and BoltzTraP2 26.3.1", "known_error": "In our tests on 28 metals, its plasma frequencies missed the measured ones by 13% in the median and were mostly too high, most of all in the magnets Fe and FeSn, at 1.7 and 2.6 times the measured."}, "notes": ["BoltzTraP2 interpolated the bands from 7762 irreducible k-points. The sums over the Fermi surface are at 300 K, without spin–orbit coupling, averaged over magnetic domains. The plasma frequency is Drude's, unscreened. All electrons are taken to have one mean free path λ, which isn't calculated. Correlations that make electrons heavier are left out.", "These are the figures of the magnetic order that is given, and can change much with that order."], "caution": "The crystal's structure or ground state is in some doubt; see the notes after the results.", "values": {"plasma_frequency_eV": 1.88, "rms_fermi_velocity_1e5_m_per_s": 3.02, "resistivity_times_mean_free_path_1e-16_ohm_m2": 47.2, "lowest_plasma_frequency_eV": 0.58, "highest_plasma_frequency_eV": 2.27, "resistivity_times_mean_free_path_along_best_axis_1e-16_ohm_m2": 32.7, "resistivity_times_mean_free_path_along_worst_axis_1e-16_ohm_m2": 415}, "structure": {"cell": {"a": 3.118, "c": 8.848}, "sites": [["V", "2d", "1/3", "2/3", 0.119], ["C", "1a", 0, 0, 0], ["Se", "2d", "1/3", "2/3", 0.6872]], "relaxed_in": "r²SCAN+rVV10", "starting_structure": "a guess, made by putting other elements into a known structure and scaling its cell"}, "ground_state": {"method": "r²SCAN+rVV10", "program": "dft", "energy_above_hull_meV_per_atom": 104, "magnetic_order": "antiferromagnetic", "kind_of_order_is_decided_in_this_method": false}, "notes_on_the_results": {"notes": ["The plasma frequency is 2.27 eV in the ab plane and 0.58 along c, with a root mean square of 1.88. On their own k-mesh, these sums have 0.22 states per eV and atom at the Fermi level.", "The resistivity times λ is 32.7 × 10⁻¹⁶ Ω m² in the ab plane and 415 along c, with a harmonic mean of 47.2.", "The remaining notes are on the crystal's structure and ground state.", "The magnetic order is undecided, since the lowest states are too close to rank with confidence. DFT often gives a metal weak moments that the real one lacks, so this one's may not be real."]}, "run_times": {"this_property": ["r²SCAN+rVV10 single point with band energies, 18 runs (10 atoms, 768 k-points, spin-polarised): from 34 s (bands at 143 k-points) to 2.9 min (bands at 971 k-points) on 16 vCPUs (Intel Xeon), summing to 19 min.", "BoltzTraP2, band interpolation and Boltzmann transport, 4 runs (10 atoms, 8 bands): from 3 s (143 irreducible k-points) to 44 s (2,784 irreducible k-points) on 4 vCPUs (AMD EPYC), summing to 57 s.", "BoltzTraP2, band interpolation and Boltzmann transport (10 atoms, 8 bands, 7,762 irreducible k-points): 3.4 min on 32 vCPUs (AMD EPYC).", "Together these used 7.0 vCPU-hours."]}}